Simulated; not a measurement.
{"formula": "Cs2IrH4F10", "space_group": "P2_1/c", "property": "orbital make-up of the electronic states", "method": {"name": "r²SCAN, with Löwdin's projections of the states", "program": "our DFT code", "known_error": "In our tests on 61 crystals, our DFT code and VASP agreed within 0.05 eV on a centre and 1 point on a share nine times in ten, but another choice of orbitals often changes a share by 10 to 60% of itself, and typically moves a centre by 0.1 eV, or by 0.3 for an early metal's d and 0.7 for a metal's p."}, "notes": ["Our DFT code projects the states on free atoms' orbitals, made orthogonal by Löwdin's method, and our own script averages over energy, so counts and shares are approximate.", "A shell's centre is the mean energy of the middle 80% of its filled states, over all its element's atoms, and its marks are the means around their 10% and 90% points. Its count includes its share of the bonds, so a formally empty shell has one too.", "What a shell has below the lowest energy that is counted, as in the 2s bands of N, O and F, is left out, so its count can be short.", "Energies are from the valence-band top, and states are counted down to −12 eV, or −17 for Cs 5p. A shell may have gaps between its marks, so its centre is a mean and needn't be a level. Weight in a distant band can pull a mark far out, and the centre too.", "The shares of the highest filled and the lowest empty state are means over any states that are degenerate with them. Those within 0.3 eV can differ, since a flatter band nearby can outweigh that state.", "The rest of the states lies in shells that aren't named, such as most elements' outer s, or in no orbital, as between the atoms. Most metals' empty p shells aren't projected on, so their neighbours' counts and shares take in part of that weight.", "The empty d shell of Cs isn't projected on, so the other atoms' shares take in part of that weight.", "These states are calculated without spin–orbit coupling, which would split Cs 5p and Ir 5d.", "The remaining notes are on the crystal's structure and ground state.", "With spin–orbit coupling a gap in r²SCAN is usually too narrow, so it needn't be nearer the real one than the gap without.", "The magnetic orders were compared without spin–orbit coupling, which is strong on Ir, and can change which is lowest.", "r²SCAN can choose the wrong magnetic order, or give one to a crystal that really has none."], "caution": "The crystal's structure or ground state is in some doubt; see the notes after the results.", "values": {"filled_shells": {"Cs 5p": {"electrons_per_atom": 6.0, "centre_eV": -6.29, "lower_mark_eV": -6.8, "upper_mark_eV": -4.9}, "Ir 5d": {"electrons_per_atom": 6.4, "centre_eV": -3.18, "lower_mark_eV": -7.1, "upper_mark_eV": -0.1}, "H 1s": {"electrons_per_atom": 0.3, "centre_eV": -7.86, "lower_mark_eV": -8.3, "upper_mark_eV": -6.6}, "F 2p": {"electrons_per_atom": 5.6, "centre_eV": -4.47, "lower_mark_eV": -7.4, "upper_mark_eV": -3.3}}, "shares_within_0.3_eV_of_the_valence_band_top_percent": {"Ir 5d": 66, "F 2p": 32, "the rest": 1}, "shares_within_0.3_eV_of_the_conduction_band_bottom_percent": {"Ir 5d": 71, "F 2p": 28, "the rest": 1}, "shares_of_the_highest_filled_state_percent": {"Ir 5d": 66, "F 2p": 33, "the rest": 1}, "shares_of_the_lowest_empty_state_percent": {"Ir 5d": 71, "F 2p": 27, "the rest": 1}, "other_spins_edge_below_the_valence_band_top_eV": 0.26, "other_spins_edge_above_the_conduction_band_bottom_eV": 2.43, "top_and_bottom_have_opposite_spins": false}, "structure": {"cell": {"a": 7.787, "b": 6.928, "c": 10.467, "beta": 115.35}, "sites": [["Cs", "4e", 0.3629, 0.22, 0.8336], ["Ir", "2a", 0, 0, 0], ["H", "4e", 0.1826, 0.5928, 0.0069], ["H", "4e", 0.223, 0.6996, 0.7701], ["F", "4e", 0.0174, 0.7362, 0.9465], ["F", "4e", 0.0493, 0.5848, 0.6941], ["F", "4e", 0.2693, 0.0284, 0.063], ["F", "4e", 0.2883, 0.5062, 0.0415], ["F", "4e", 0.3421, 0.7327, 0.3193]], "relaxed_in": "r²SCAN", "starting_structure": "a guess, made by putting other elements into another crystal's structure, and relaxing or resizing it with learned potentials"}, "ground_state": {"method": "r²SCAN", "program": "our DFT code", "energy_above_hull_meV_per_atom": 0, "magnetic_order": "ferromagnetic", "kind_of_order_is_decided_in_this_method": false}, "notes_on_the_results": {"notes": ["The highest energy at which Cs 5p holds most of the states is −5.89 eV, and the next band begins 0.20 eV above that.", "The remaining notes are on the crystal's structure and ground state.", "The magnetic order is undecided, since the lowest states are too close to rank with confidence.", "Without a U, the gap in r²SCAN of a compound with moments on an open d shell can be several times too narrow.", "Spin–orbit coupling takes the ground state's largest spin moment from 0.51 to 0.32 μB."]}, "run_times": {"this_property": ["Our DFT code, r²SCAN single point with density of states (34 atoms, 60 k-points, 384-point k-mesh for the density of states, spin-polarised): 4.2 min on 16 vCPUs (Intel Xeon)."]}}